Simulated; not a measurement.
{"formula": "RbOsF8", "space_group": "P4/nmm", "property": "effective masses", "method": {"name": "r²SCAN without spin–orbit coupling or phonons, as the bare bands' conductivity masses, averaged over each edge's carriers at 300 K", "program": "The DFT code and BoltzTraP2 26.3.1"}, "notes": ["A carrier's mass is the harmonic mean over directions.", "The distance to the next band is the least at one k-point, among the states within 0.1 eV of the edge.", "Spin–orbit coupling on its heavy atoms can change the masses markedly.", "The moments are held in their order, which a real crystal may have lost at 300 K. Another order, even of nearly the same energy, can halve or double a heavy mass.", "Values are capped at 50 mₑ. A heavier mass is only rough, and the interpolation's noise can make it far too light.", "The remaining notes are on the crystal's structure and ground state.", "The magnetic orders were compared without spin–orbit coupling, which is strong on Os, and can change which is lowest.", "r²SCAN can choose the wrong magnetic order, or give one to a crystal that really has none."], "caution": "Some of these results are doubtful; see the notes after them.", "structure": {"origin_choice": 2, "cell": {"a": 7.535, "c": 4.997}, "sites": [["Rb", "2a", 0.75, 0.25, 0], ["Os", "2c", 0.25, 0.25, 0.3843], ["F", "8i", 0.25, 0.036, 0.5833], ["F", "8j", 0.0993, 0.0993, 0.178]], "relaxed_in": "r²SCAN", "starting_structure": "a guess, made by putting other elements into another crystal's structure, and relaxing or resizing it with learned potentials"}, "values": {"electron_mass_mₑ": "over 50", "electron_masses_by_direction_mₑ": {"in the ab plane": "over 50", "along c": "over 50"}, "electron_density_of_states_mass_mₑ": 27, "effective_density_of_conduction_states_at_300_K_per_cm3": 3.5e+21, "distance_to_the_next_conduction_band_of_its_spin_eV": 0.0, "hole_mass_mₑ": "over 50", "hole_masses_by_direction_mₑ": {"in the ab plane": "over 50", "along c": 47}, "hole_density_of_states_mass_mₑ": 28, "effective_density_of_valence_states_at_300_K_per_cm3": 3.6e+21, "distance_to_the_next_valence_band_of_its_spin_eV": 0.0}, "ground_state": {"method": "r²SCAN", "program": "dft", "energy_above_hull_meV_per_atom": 0, "magnetic_order": "antiferromagnetic"}, "notes_on_the_results": {"notes": ["Electrons: 240 mₑ in the ab plane and over 8600 along c, with a harmonic mean of 360. Their density-of-states mass, with all bands and valleys, is 26.9 mₑ. At the edge's own wavevector, the next band of its spin lies 0.03 eV higher. Among the states within 0.1 eV of the edge, that vertical distance falls to zero.", "Holes: 160 mₑ in the ab plane and 47.0 along c, with a harmonic mean of 88. Their density-of-states mass, with all bands and valleys, is 27.6 mₑ. At the edge's own wavevector, the next band of its spin lies 0.02 eV lower. Among the states within 0.1 eV of the edge, that vertical distance falls to zero.", "The gap of these bands, 1.42 eV, is well under HSE06's, 2.89, so their edges may be other states than the real ones, or have other shapes.", "The magnetic cell is twice as large as the crystal's primitive cell. That folds the bands, so the next band can be the same one, brought from another wavevector.", "The remaining notes are on the crystal's structure and ground state.", "Without a U, the gap in r²SCAN of a compound with moments on an open d shell can be several times too narrow."], "on_the_method": {"known_error": "We have no test on magnets or on bands as narrow as its electrons' and holes', whose masses depend strongly on the functional, and whose real carriers often hop as small polarons."}}, "run_times": {"this_property": ["r²SCAN single point with band energies, 7 runs (40 atoms, 64 k-points, spin-polarised): from 12 s (bands at 1 k-point) to 2.8 min (bands at 160 k-points) on 16 vCPUs, summing to 10 min.", "BoltzTraP2, band interpolation and Boltzmann transport (40 atoms, 8 bands, 18 irreducible k-points): 2 s on 4 vCPUs (AMD EPYC).", "Together these used 2.8 vCPU-hours."]}}